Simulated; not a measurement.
{"formula": "La2Rh5Sb2", "space_group": "P4/mmm", "property": "orbital make-up of the electronic states", "method": {"name": "r²SCAN, with Löwdin's projections of the states", "program": "our DFT code", "known_error": "In our tests on 61 crystals, our DFT code and VASP agreed within 0.05 eV on a centre and 1 point on a share nine times in ten, but another choice of orbitals often changes a share by 10 to 60% of itself, and typically moves a centre by 0.1 eV, or by 0.3 for an early metal's d and 0.7 for a metal's p."}, "notes": ["Our DFT code projects the states on free atoms' orbitals, made orthogonal by Löwdin's method, and our own script averages over energy, so counts and shares are approximate.", "A shell's centre is the mean energy of the middle 80% of its filled states, over all its element's atoms, and its marks are the means around their 10% and 90% points. Its count includes its share of the bonds, so a formally empty shell has one too.", "Energies are from the Fermi level, and states are counted down to −12 eV, or −17 for La 5d, Sb 5s and Sb 5p. A shell may have gaps between its marks, so its centre is a mean and needn't be a level. Weight in a distant band can pull a mark far out, and the centre too.", "Densities of states are of both spins, and are converged to about 5%, except beside narrow peaks and in dips. Those at the Fermi level are averaged over about 0.1 eV, so beside a steep edge they take in its tail.", "The rest of the states lies in shells that aren't named, such as most elements' outer s, or in no orbital, as between the atoms. Most metals' empty p shells aren't projected on, so their neighbours' counts and shares take in part of that weight.", "The d shell of La is wide enough to take in part of the neighbours' states, so its weight in the filled states and at the Fermi level can be too high.", "The f shell of La is empty in the free atom, so its count is mixed in from other states, and its weight in the filled states and at the Fermi level depends much on the projection.", "These states are calculated without spin–orbit coupling, which would split Sb 5p."], "structure": {"cell": {"a": 4.477, "c": 9.121}, "sites": [["La", "1a", 0, 0, 0], ["La", "1b", 0, 0, 0.5], ["Rh", "1c", 0.5, 0.5, 0], ["Rh", "4i", 0, 0.5, 0.2144], ["Sb", "2h", 0.5, 0.5, 0.3384]], "relaxed_in": "r²SCAN", "starting_structure": "a guess, made by putting other elements into a known structure and scaling its cell"}, "values": {"filled_shells": {"La 5d": {"electrons_per_atom": 2.1, "centre_eV": -2.62, "lower_mark_eV": -5.7, "upper_mark_eV": -0.7}, "La 4f": {"electrons_per_atom": 0.2, "centre_eV": -1.78, "lower_mark_eV": -3.7, "upper_mark_eV": -0.5}, "Rh 4d": {"electrons_per_atom": 8.4, "centre_eV": -2.17, "lower_mark_eV": -4.0, "upper_mark_eV": -0.7}, "Sb 5s": {"electrons_per_atom": 1.4, "centre_eV": -10.61, "lower_mark_eV": -11.5, "upper_mark_eV": -6.5}, "Sb 5p": {"electrons_per_atom": 3.3, "centre_eV": -4.17, "lower_mark_eV": -5.7, "upper_mark_eV": -1.1}}, "states_at_the_fermi_level_per_eV_per_atom": 0.43, "mean_states_per_eV_per_atom_in_ranges_from_the_fermi_level": {"−1.5 to 0 eV": 1.12, "−0.3 to 0 eV": 0.63, "0 to 0.3 eV": 0.75, "0 to 1.5 eV": 0.51}, "shares_at_the_fermi_level_percent": {"Rh 4d": 48, "La 5d": 16, "Sb 5p": 12, "La 4f": 2, "Sb 5s": 2, "the rest": 20}, "states_at_the_fermi_level_per_eV_per_atom_of_its_element": {"La 5d": 0.32, "La 4f": 0.047, "Rh 4d": 0.37, "Sb 5s": 0.032, "Sb 5p": 0.23}}, "ground_state": {"method": "r²SCAN", "program": "our DFT code", "energy_above_hull_meV_per_atom": 148, "magnetic_order": "none"}, "notes_on_the_results": {"notes": ["Within 1.5 eV of the Fermi level the density of states, per eV and atom and averaged over about 0.1 eV, is highest (1.54) at −1.30 eV. Within 1.5 eV of the Fermi level it is lowest (0.23) at +1.10 eV."]}, "run_times": {"this_property": ["Our DFT code, r²SCAN single point with density of states (9 atoms, 256 k-points, 1,800-point k-mesh for the density of states): 20 s on 16 vCPUs (AMD EPYC)."]}}